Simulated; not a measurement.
{"reaction": "Si(CH3)3(N(CH3)2) + Si(CH3)(OSiH3)3 → Si(CH3)4 + Si(OSiH3)3(N(CH3)2)", "site": "Si(CH3)(OSiH3)3 stands for a methyl. The surface is a low-k SiOCH.", "what": "Exchange. It breaks Si–N and Si–C, and makes Si–C and Si–N.", "about": "In area-selective deposition, unwanted growth often starts at a few sites or flaws of the surface that should stay bare. This is one first reaction at such a site, of a precursor, a fragment of one, an inhibitor, a co-reactant or a by-product. The second reactant is a small molecule that stands for one site of a surface, and its other groups only cap the bonds that would go on into the solid. It's free in the gas, so it lacks the solid's stiffness, crowding and neighbouring sites, and a cap that bends round and binds can set a value or a trend. Each molecule is taken as a monomer, though some dimerise, as many of Al's do. The entropies and rates are those of two free molecules, so they don't give a chance of sticking to a surface. The reaction was listed by rule, so the same pair may react faster in another way, and its molecules may never have been made. A complex may be held by a cap, and needn't be the lowest. Formulas show which atoms were joined at the start, and no multiple bonds.", "method": {"program": "PySCF 2.15.1, in Gaussian basis sets with density fitting. Elements beyond Kr have scalar-relativistic core potentials, and lighter ones no relativity.", "search": "The learned potential OrbMol-v2 searched each molecule's shapes, conformers and spins. It sought the path from random guesses with the bonds half made, and by drawing the free molecules together, and followed each saddle down on both sides. Isomers of one complex are taken to interconvert freely.", "structures": "The lowest few forms of each molecule and the lowest path's saddles were relaxed in ωB97X-D3(BJ), in def2-TZVP with def2-SVP on C and H. So were that path's intermediates, and the reactants' complex and the deepest one where the potential binds them by over 34 kJ/mol, in one whole spin. That functional also gave the harmonic vibrations (by finite differences), the dipoles, the Mayer bond orders and the Hirshfeld charges, whose free atoms are spherical, spin-restricted Hartree–Fock ones.", "energies": "Single points on those structures in def2-TZVPD, with no counterpoise correction. ωB97M-V is the main method, and each molecule has the spin that is lowest in it. Open shells are unrestricted, and so is a singlet saddle, pair's complex or molecule with a partly filled d shell, where ωB97X-D3(BJ) finds that lower. Those states were tested for stability only in that functional, from which the others start. The d⁰ molecules of Cr, Ru and Os were tested too, unless a doubt says otherwise, but are taken as open shells only where all four functionals prefer that by 8 kJ/mol or more, since exact exchange favours it. Other singlet molecules are restricted and untested. r²SCAN has no exact exchange, and usually puts barriers too low. Spin–orbit coupling is left out, but for the levels of free O, OH and halogen atoms, which are from separate first-order PBE0 runs in our DFT code.", "thermal_terms": "Ideal gases at 1 bar, of rigid rotors with unscaled harmonic vibrations, each in one conformer. The entropy of modes under about 100 cm⁻¹ is damped by Grimme's formula. All the methods share these terms.", "rates": "Transition-state theory from the free reactants over each saddle, with Eckart's tunnelling. That is in series with their meeting, as hard spheres 5 Å across, and with the products' parting, by detailed balance with such a meeting (or for a single product, with its falling apart at kT/h). They're forward rates, in the limit of high pressure, with any complex in a steady state. An error of 10 kJ/mol changes one eightfold at 300 °C. The shared entropies' error can be tenfold too, and isn't in the spread."}, "known_errors": ["Against measurements on small molecules, ωB97M-V missed three of our five marks. Its reaction enthalpies are off by 7 kJ/mol on average (8%) in 27 cases with no transition metal, which passed, and by 20 (24%) in 14 with one, which missed. Its 16 rates of abstraction are off threefold on average, which passed. Its 12 other rates are off twentyfold, and their changes between like cases by 106%, which missed. The worst are its only two of transition metals: Ti(NMe2)4 with NH3 is ten million times too slow, for no known reason, and Fe(CO)4 with H2, which changes spin, 20,000 times too fast. Its 20 activation energies are off by 7 kJ/mol (42%), which missed. In that order CCSD(T), which lacks that Ti case, is off by 6%, 16%, elevenfold, eightfold and 21%. Four more cases have no calculated rate. Nearly all the rates are of silanes and germanes, and none is of Mo, W, Ru, Rh or Ir, nor of an exchange between centres, a silylation, an addition to an oxo or a transfer of O.", "In 47 random cases with a rate, most of them small, a separate search from other random starts gave one over ten times higher in 1 (2%), by 300,000 times, and over ten times lower in 2.", "DFT refines only the potential's lowest saddle for a stage, unless that fails. ", "No site's model was checked against a measurement on a surface. So a small difference between two sites may be chance."], "molecules": {"Si(CH3)3(N(CH3)2)": {"spin": "singlet", "reacting_bonds": ["Si–N 1.74 Å, order 1.07"], "charges_e": ["Si +0.41"], "dipole_D": 0.31, "symmetry_number": 1}, "Si(CH3)(OSiH3)3": {"spin": "singlet", "reacting_bonds": ["Si–C 1.84 Å, order 1.22"], "charges_e": ["Si +0.57"], "dipole_D": 0.15, "symmetry_number": 3}, "Si(CH3)4": {"spin": "singlet", "reacting_bonds": ["Si–C 1.88 Å, order 1.12"], "charges_e": ["Si +0.39"], "dipole_D": 0.0, "symmetry_number": 12}, "Si(OSiH3)3(N(CH3)2)": {"spin": "singlet", "reacting_bonds": ["Si–N 1.69 Å, order 1.21"], "charges_e": ["Si +0.57"], "dipole_D": 1.27, "symmetry_number": 1}}, "reaction_enthalpy_at_298_K_kJ_mol": {"ωB97M-V": -7.5, "PW6B95-D3(BJ)": -6.6, "PBE0-D3(BJ)": -8.7, "r²SCAN-D4": -9.0, "range": "2.4 kJ/mol, of values near zero", "signs": "agree"}, "of_which_zero_point_kJ_mol": -0.2, "reaction_entropy_at_298_K_J_mol_K": -8.8, "ωB97M-V_reaction_free_energy_at_1_bar_kJ_mol": {"100 °C": -4.0, "200 °C": -2.9, "300 °C": -1.7, "400 °C": -0.5}, "paths": [{"whole_spin": "singlet", "tries": 224, "path": "The lowest found. A lower one may exist.", "stages": [{"imaginary_mode_cm-1": "232i", "enthalpy_over_the_free_reactants_at_298_K_kJ_mol": {"ωB97M-V": 214.6, "PW6B95-D3(BJ)": 212.0, "PBE0-D3(BJ)": 219.2, "r²SCAN-D4": 221.1, "range": "9.1 kJ/mol, 4% of their mean size", "signs": "agree"}, "of_which_zero_point_kJ_mol": 14.8, "entropy_at_298_K_J_mol_K": -251.0, "parting": ["Si–N 1.95 Å, order 0.62", "Si–C 2.47 Å, order 0.33"], "forming": ["Si–C 2.18 Å, order 0.68", "Si–N 1.82 Å, order 0.84"], "charge_on_the_first_reactants_atoms_e": 0.14, "structure_Å": "C 0.00 0.00 0.00; H 1.05 0.10 0.31; H -0.61 0.76 0.51; H -0.37 -0.99 0.28; N -0.12 0.19 -1.47; C 0.38 1.54 -1.82; H 1.44 1.63 -1.55; H 0.28 1.70 -2.91; H -0.20 2.30 -1.30; Si -1.97 -0.18 -1.93; C -2.51 1.68 -1.75; H -3.61 1.67 -1.85; H -2.30 2.14 -0.77; H -2.14 2.37 -2.53; C -3.15 -0.74 -0.55; H -3.28 0.05 0.21; H -2.91 -1.68 -0.04; H -4.14 -0.87 -1.02; C -2.38 -0.25 -3.78; H -3.43 0.07 -3.91; H -1.77 0.50 -4.31; H -2.24 -1.22 -4.27; C -1.35 -2.27 -2.00; H -1.22 -2.76 -1.02; H -0.80 -2.85 -2.76; H -2.39 -2.48 -2.29; Si 0.82 -1.13 -2.31; O 0.49 -1.26 -3.89; Si 1.28 -0.64 -5.19; H 1.29 0.85 -5.14; H 0.55 -1.08 -6.40; H 2.68 -1.13 -5.26; O 1.29 -2.40 -1.42; Si 1.21 -4.00 -1.06; H 0.36 -4.20 0.14; H 2.59 -4.44 -0.75; H 0.69 -4.78 -2.20; O 2.30 -0.35 -2.38; Si 3.79 -0.95 -2.04; H 4.78 0.04 -2.52; H 3.96 -1.13 -0.57; H 4.02 -2.25 -2.72"}]}], "rates": {"°C": [100, 200, 300, 400], "log10_rate_constant_cm3_per_molecule_and_s": {"ωB97M-V": [-49.5, -42.9, -38.6, -35.5], "PW6B95-D3(BJ)": [-49.1, -42.6, -38.3, -35.3], "PBE0-D3(BJ)": [-50.1, -43.4, -39.0, -35.8], "r²SCAN-D4": [-50.4, -43.6, -39.2, -36.0], "range": [1.3, 1.0, 0.9, 0.7]}, "ωB97M-V_log10_chance_per_collision": [-39.9, -33.4, -29.1, -26.0], "ωB97M-V_limited_at_300_°C_by": "a saddle", "ωB97M-V_tunnelling_factor_at_the_highest_saddle": [1.0, 1.0, 1.0, 1.0]}, "run_times": ["search over shapes, conformers and spins, with the learned potential OrbMol-v2, 3 runs (17 to 22 atoms): 30 to 109 s each on 4 vCPUs (AMD EPYC).", "ωB97X-D3(BJ) relaxations and vibrations, and single points in four functionals, in PySCF, 2 runs (17 to 22 atoms): 282 to 660 s each on 8 vCPUs (AMD EPYC).", "ωB97X-D3(BJ) relaxations and vibrations, and single points in four functionals, in PySCF, 2 runs (20 to 25 atoms): 697 to 3,563 s each on 16 vCPUs (AMD EPYC).", "search over shapes, conformers and spins, with the learned potential OrbMol-v2 (25 atoms): 79 s on 16 vCPUs (Intel Xeon).", "search for a reaction's path, with the learned potential OrbMol-v2, 2 runs (42 atoms): 1,464 to 3,172 s each on 16 vCPUs (AMD EPYC, Intel Xeon).", "ωB97X-D3(BJ) saddle search and vibrations, and single points in four functionals, in PySCF (42 atoms): 11,076 s on 32 vCPUs (AMD EPYC)."]}